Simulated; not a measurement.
{"series": "Adsorption of N on bare Al₂O₃", "what_changes": "its form and face", "about": "These values are gathered from the members' own records, and the series may have further members that aren't given here. A pair of members is compared in the methods that have both. The methods disagree on it if two put it in opposite orders, each by more than any stated margin, and it's otherwise too close to tell if one is within that margin. Signs are counted likewise. A percentage is null where the mean size is within the margin. Agreement between methods doesn't show that they're right.", "quantities": [{"quantity": "adsorption energy, in eV", "methods_and_checks": ["Plane-wave PAW DFT, with one adsorbate in a periodic slab's cell. A learned potential proposed the poses, r²SCAN+rVV10 relaxed the best, and the other functionals took its lowest structure, which they relaxed again on metals and left as it was elsewhere, so another form may be lower in them. Each value is for the lowest structure found in which the adsorbate stays whole, counted from the clean slab and the free adsorbate, and is negative for binding. A member that reacted in every start, or in effect in its lowest structure, is missing. Reactions weren't searched for and no barrier was calculated, so a member with no remark on a lower product may be only metastable too. Members can also differ in their cell, as each one's coverage shows, and unlike surfaces in their slab's thickness and in how fully they're ended."], "members": [{"member": "bare α-Al₂O₃(0001)", "note": "0.7 per nm²; N bonded to the surface's Al at 1.89 Å; its class is unchecked against measurements", "r²SCAN+rVV10": -0.99, "rev-vdW-DF2": -1.3, "RPBE-D3": -1.19, "HSE06-D3": -0.95, "ωB97M-V": -0.88}, {"member": "bare α-Al₂O₃(1-102)", "note": "0.8 per nm²; N bonded to the surface's Al at 1.91 Å; its class is unchecked against measurements", "r²SCAN+rVV10": -0.84, "rev-vdW-DF2": -1.13, "RPBE-D3": -1.02, "HSE06-D3": -0.9, "ωB97M-V": -0.78}, {"member": "bare amorphous Al₂O₃", "note": "0.9 per nm²; N bonded to the surface's Al at 1.85 Å; its class is unchecked against measurements", "r²SCAN+rVV10": -1.22, "rev-vdW-DF2": -1.5, "RPBE-D3": -1.38, "HSE06-D3": -1.26, "ωB97M-V": -1.1}], "agreement": {"margin": 0.05, "all methods": {"on_each_member's_sign": {"agree": 3, "disagree": 0}, "on_each_pair's_order": {"agree": 2, "disagree": 0, "too_close_to_tell": 1}}, "rev-vdW-DF2 against r²SCAN+rVV10": {"on_each_member's_sign": {"agree": 3, "disagree": 0}, "on_each_pair's_order": {"agree": 3, "disagree": 0}, "mean_difference": -0.293, "mean_absolute_difference_as_percent_of_the_mean_size": 28.9, "mean_absolute_difference_in_changes_between_members_as_percent_of_their_mean_size": 7.9}, "RPBE-D3 against r²SCAN+rVV10": {"on_each_member's_sign": {"agree": 3, "disagree": 0}, "on_each_pair's_order": {"agree": 3, "disagree": 0}, "mean_difference": -0.18, "mean_absolute_difference_as_percent_of_the_mean_size": 17.7, "mean_absolute_difference_in_changes_between_members_as_percent_of_their_mean_size": 10.5}, "HSE06-D3 against r²SCAN+rVV10": {"on_each_member's_sign": {"agree": 3, "disagree": 0}, "on_each_pair's_order": {"agree": 2, "disagree": 0, "too_close_to_tell": 1}, "mean_difference": -0.02, "mean_absolute_difference_as_percent_of_the_mean_size": 4.6, "mean_absolute_difference_in_changes_between_members_as_percent_of_their_mean_size": 26.3}, "ωB97M-V against r²SCAN+rVV10": {"on_each_member's_sign": {"agree": 3, "disagree": 0}, "on_each_pair's_order": {"agree": 3, "disagree": 0}, "mean_difference": 0.0967, "mean_absolute_difference_as_percent_of_the_mean_size": 9.5, "mean_absolute_difference_in_changes_between_members_as_percent_of_their_mean_size": 15.8}}}]}